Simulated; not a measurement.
{"property": "wetting of a surface by a metal: the energies of its first pseudomorphic layers", "metal": "Rh", "substrate": "Pt(100)", "series": ["Whole layers on Pt(100), by the metal", "Whole layers of Rh, by the substrate"], "slab": "The slab was cut from the bulk crystal, and its lowest 2 atoms are held. Its cell has 9 atoms.", "method": "Plane-wave PAW DFT, with a dipole correction, a 17×17 k-mesh and 0.15 eV of Gaussian smearing, from which the energies are extrapolated to none. r²SCAN+rVV10 (cutoff 570 eV) chose the structures. PBEsol (420 eV), rev-vdW-DF2 (420 eV) and RPBE (420 eV) relaxed those again wherever they give a value, with no wider search. Each of these has its own lattice constant. In the DFT code each final energy had a search for lower electronic states with collinear spins, which doesn't try every magnetic order. There is no spin–orbit, zero-point or thermal term, and no vibrations were calculated. The free atom is in each method's lowest state, which needn't be the real atom's.", "search": "Each layer has one atom in the face's smallest cell. It was relaxed from each deep hollow of the best stack so far. Each method then relaxed the best again from a shifted start with no symmetry, while the other places may be saddles. The buried layer began as the first, with its atom and the substrate's top one swapped. The face's smallest cell allows nothing with a longer period, such as a slightly denser or looser layer, a dislocation, a ripple, or an alloy or antiferromagnetic order within a layer, any of which could lie lower. The clean face is unreconstructed too, which favours wetting where the real one reconstructs.", "definitions": "A layer's energy is the best stack's with it less the best without it, for each atom, over the unstrained bulk metal. If the first is negative, a whole layer is lower than large islands on this bare surface, so the metal wets it in equilibrium. If it's positive, this pseudomorphic layer alone doesn't wet.", "known_errors": "This method missed our own mark against measurements. In r²SCAN+rVV10 the first layer's sign gave the observed growth in 29 of 35 pairs, and wrongly said 'wets' in 1 and 'does not wet' in 5, while guessing that metals alone are wetted gets 29. Most of the latter misses are cobalt's. Real growth needn't be in equilibrium, and no nitride or carbide was among those pairs. On twelve of their own faces, metals' layers, which should be zero, were within 0.04 eV of it (about 1% of their cohesive energies). The smallest cell can hold a layer that isn't stable. Growing a stack layer by layer can miss a lower one. ", "doubts": ["Some of these results are doubtful; see the notes after them."], "layers'_energies_over_the_bulk_metal_eV": {"layer 1": {"r²SCAN+rVV10": 0.28, "PBEsol": 0.32, "rev-vdW-DF2": 0.32, "RPBE": 0.3}, "layer 2": {"r²SCAN+rVV10": -0.03, "PBEsol": -0.03, "rev-vdW-DF2": -0.04, "RPBE": -0.04}, "layer 3": {"r²SCAN+rVV10": 0.06, "PBEsol": 0.04, "rev-vdW-DF2": 0.04, "RPBE": 0.03}}, "agreement_on_the_sign": {"layer 1": "all 4 methods agree", "layer 2": "too close to tell, as a value is within 0.04 eV of zero", "layer 3": "too close to tell, as a value is within 0.04 eV of zero"}, "first_layer's_change_of_the_surface_energy_J_per_m2": {"r²SCAN+rVV10": 0.59, "PBEsol": 0.67, "rev-vdW-DF2": 0.65, "RPBE": 0.6}, "first_layer's_binding_against_free_atoms_eV": {"r²SCAN+rVV10": 5.51, "PBEsol": 6.35, "rev-vdW-DF2": 5.79, "RPBE": 4.69}, "first_layer_buried_under_the_substrate's_top_layer_over_lying_on_it_eV": {"r²SCAN+rVV10": -0.42, "PBEsol": -0.42, "rev-vdW-DF2": -0.42, "RPBE": -0.4}, "free_atom's_unpaired_electrons": {"r²SCAN+rVV10": 3.0, "PBEsol": 3.0, "rev-vdW-DF2": 3.0, "RPBE": 3.0}, "bulk_metal_cohesive_energy_eV": {"r²SCAN+rVV10": 5.79, "PBEsol": 6.68, "rev-vdW-DF2": 6.11, "RPBE": 4.99}, "in_r²SCAN+rVV10": {"surface_cell_ang": [[2.776, 0.0], [0.0, 2.776]], "bulk_metal": "fcc, with a = 3.788 Å", "principal_strains_of_the_layers_percent": {"against its own fcc (100)": [3.6, 3.6]}, "clean_slab": {"work_function_eV": 5.81}, "with 1 layer": {"neighbours_beneath_from_the_first_layer_up": ["4 Pt at 2.68 Å, and straight above Pt at a depth of 3.82 Å"], "bader_charges_from_the_first_layer_up_e": [0.09], "Hirshfeld_moments_from_the_first_layer_up_muB": [1.16], "top_layer's_d_band_centre_within_-10_to_8_eV_of_the_Fermi_level_eV": -1.7, "work_function_eV": 5.09, "atoms_ang": ["Pt 0.000 0.000 2.000", "Pt 1.388 1.388 3.963", "Pt 0.000 0.000 5.912", "Pt 1.388 1.388 7.874", "Pt 0.000 0.000 9.840", "Pt 1.387 1.387 11.803", "Pt -0.001 -0.001 13.768", "Pt 1.387 1.387 15.742", "Pt -0.001 -0.001 17.732", "Rh 1.387 1.387 19.563"]}, "with 2 layers": {"neighbours_beneath_from_the_first_layer_up": ["4 Pt at 2.74 Å, and straight above Pt at a depth of 3.90 Å", "4 Rh at 2.61 Å, and straight above Pt at a depth of 3.63 Å"], "bader_charges_from_the_first_layer_up_e": [0.17, -0.04], "Hirshfeld_moments_from_the_first_layer_up_muB": [0.66, 0.74], "top_layer's_d_band_centre_within_-10_to_8_eV_of_the_Fermi_level_eV": -1.75, "work_function_eV": 4.99, "atoms_ang": ["Pt 0.000 0.000 2.000", "Pt 1.388 1.388 3.963", "Pt 0.000 0.000 5.912", "Pt 1.388 1.388 7.874", "Pt 0.000 0.000 9.839", "Pt 1.389 1.389 11.803", "Pt 0.001 0.001 13.767", "Pt 1.389 1.389 15.740", "Pt 0.001 0.001 17.729", "Rh 1.389 1.389 19.640", "Rh 2.777 2.777 21.362"]}, "with 3 layers": {"neighbours_beneath_from_the_first_layer_up": ["4 Pt at 2.74 Å, and straight above Pt at a depth of 3.89 Å", "4 Rh at 2.67 Å, and straight above Pt at a depth of 3.72 Å", "4 Rh at 2.62 Å, and straight above Rh at a depth of 3.55 Å"], "bader_charges_from_the_first_layer_up_e": [0.1, 0.07, -0.05], "Hirshfeld_moments_from_the_first_layer_up_muB": [-0.05, 0.06, 0.14], "top_layer's_d_band_centre_within_-10_to_8_eV_of_the_Fermi_level_eV": -1.64, "work_function_eV": 5.12, "atoms_ang": ["Pt 0.000 0.000 2.000", "Pt 1.388 1.388 3.963", "Pt 0.000 0.000 5.913", "Pt 1.388 1.388 7.876", "Pt 0.000 0.000 9.843", "Pt 1.388 1.388 11.807", "Pt 0.000 0.000 13.768", "Pt 1.388 1.388 15.736", "Pt 0.000 0.000 17.720", "Rh 1.388 1.388 19.630", "Rh 2.776 2.776 21.442", "Rh 4.164 4.164 23.181"]}, "with the buried layer": {"top_atoms_ang": ["Pt -0.001 -0.001 13.775", "Pt 1.387 1.387 15.761", "Rh -0.001 -0.001 17.640", "Pt 1.387 1.387 19.479"]}}, "notes_on_the_results": {"doubts": ["The program questioned the state or energy of the stack of 2 in RPBE (unconfirmed_state) and the stack of 3 in r²SCAN+rVV10 (unconfirmed_state)."]}, "run_times": ["r²SCAN+rVV10 relaxation of a bulk metal in the DFT code, 2 runs (1 atoms): 10 to 12 s each on 8 vCPUs (AMD EPYC).", "r²SCAN+rVV10 relaxation of a clean slab (9 atoms): 249 s on 16 vCPUs (AMD EPYC).", "r²SCAN+rVV10 relaxation of whole layers, with the search for lower states, in the DFT code, 4 runs (10 to 12 atoms): 771 to 1,141 s each on 8 vCPUs (AMD EPYC).", "r²SCAN+rVV10 relaxation of whole layers from a shifted start, with no symmetry, in the DFT code, 8 runs (10 to 12 atoms): 172 to 1,000 s each on 8 vCPUs (AMD EPYC).", "PBEsol relaxation of a bulk metal in the DFT code, 2 runs (1 atoms): 7 to 8 s each on 8 vCPUs (AMD EPYC).", "PBEsol relaxation of a clean slab (9 atoms): 7 s on 16 vCPUs (AMD EPYC).", "PBEsol relaxation of whole layers, with the search for lower states, in the DFT code, 4 runs (10 to 12 atoms): 83 to 109 s each on 8 vCPUs (AMD EPYC).", "PBEsol relaxation of whole layers from a shifted start, with no symmetry, in the DFT code, 4 runs (10 to 12 atoms): 46 to 83 s each on 8 vCPUs (AMD EPYC).", "rev-vdW-DF2 relaxation of a bulk metal in the DFT code, 2 runs (1 atoms): 8 to 9 s each on 8 vCPUs (AMD EPYC).", "rev-vdW-DF2 relaxation of a clean slab (9 atoms): 7 s on 16 vCPUs (AMD EPYC).", "rev-vdW-DF2 relaxation of whole layers, with the search for lower states, in the DFT code, 4 runs (10 to 12 atoms): 88 to 114 s each on 8 vCPUs (AMD EPYC).", "rev-vdW-DF2 relaxation of whole layers from a shifted start, with no symmetry, in the DFT code, 4 runs (10 to 12 atoms): 40 to 105 s each on 8 vCPUs (AMD EPYC, Intel Xeon).", "RPBE relaxation of a bulk metal in the DFT code, 2 runs (1 atoms): 8 s each on 8 vCPUs (AMD EPYC).", "RPBE relaxation of a clean slab (9 atoms): 8 s on 16 vCPUs (AMD EPYC).", "RPBE relaxation of whole layers, with the search for lower states, in the DFT code, 4 runs (10 to 12 atoms): 125 to 215 s each on 8 vCPUs (AMD EPYC).", "RPBE relaxation of whole layers from a shifted start, with no symmetry, in the DFT code, 4 runs (10 to 12 atoms): 43 to 102 s each on 8 vCPUs (AMD EPYC, Intel Xeon).", "r²SCAN+rVV10 single point of a clean slab, with the search for lower states, in the DFT code (9 atoms): 249 s on 16 vCPUs (AMD EPYC).", "r²SCAN+rVV10 states of a free atom in the DFT code (1 atoms): 56 s on 8 vCPUs (AMD EPYC).", "PBEsol single point of a clean slab, with the search for lower states, in the DFT code (9 atoms): 45 s on 16 vCPUs (AMD EPYC).", "PBEsol states of a free atom in the DFT code (1 atoms): 15 s on 8 vCPUs (AMD EPYC).", "rev-vdW-DF2 single point of a clean slab, with the search for lower states, in the DFT code (9 atoms): 49 s on 16 vCPUs (AMD EPYC).", "rev-vdW-DF2 states of a free atom in the DFT code (1 atoms): 26 s on 8 vCPUs (AMD EPYC).", "RPBE single point of a clean slab, with the search for lower states, in the DFT code (9 atoms): 49 s on 16 vCPUs (AMD EPYC).", "RPBE states of a free atom in the DFT code (1 atoms): 13 s on 8 vCPUs (AMD EPYC)."]}